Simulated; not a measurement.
{"series": "Covers on the 1.78 nm (110) film of Mo (bcc)", "what_changes": "the element on its upper face, at 7.1 atoms per nm²", "about": "These values are gathered from the members' own records, and the series may have further members that aren't given here. A pair of members is compared in the methods that have both. The methods disagree on it if two put it in opposite orders, each by more than any stated margin, and it's otherwise too close to tell if one is within that margin. Signs are counted likewise. A percentage is null where the mean size is within the margin. Agreement between methods doesn't show that they're right.", "quantities": [{"quantity": "the change in the ballistic conductance along [1-1-1], in % of the bare film's", "methods_and_checks": ["Plane-wave DFT in VASP, for perfect, free-standing cuts through the crystal, relaxed in r²SCAN, and scaled to each other method's lattice. The cover has one atom in every 2 repeats of the bare film, or 7.1 per nm². It's perfectly ordered, so it changes the bands but scatters nothing. Its atoms lie 3.2 Å apart, in rows that are 4.5 Å apart and run at 55° to [1-1-1] and 0° to [001]. Sizes are nominal. The ballistic conductance counts the open channels at 300 K, and isn't a resistivity. It hasn't been checked against measurements."], "members": [{"member": "F", "r²SCAN": -20.0, "PBEsol": -21.0, "RPBE": -21.0}, {"member": "H", "r²SCAN": -9.0, "PBEsol": -10.0, "RPBE": -7.0}, {"member": "N", "r²SCAN": -24.0, "PBEsol": -24.0, "RPBE": -24.0}], "agreement": {"margin": 3.0, "all methods": {"on_each_member's_sign": {"agree": 3, "disagree": 0}, "on_each_pair's_order": {"agree": 2, "disagree": 0, "too_close_to_tell": 1}}, "PBEsol against r²SCAN": {"on_each_member's_sign": {"agree": 3, "disagree": 0}, "on_each_pair's_order": {"agree": 2, "disagree": 0, "too_close_to_tell": 1}, "mean_difference": -0.667, "mean_absolute_difference_as_percent_of_the_mean_size": 3.8, "mean_absolute_difference_in_changes_between_members_as_percent_of_their_mean_size": 6.7}, "RPBE against r²SCAN": {"on_each_member's_sign": {"agree": 3, "disagree": 0}, "on_each_pair's_order": {"agree": 2, "disagree": 0, "too_close_to_tell": 1}, "mean_difference": 0.333, "mean_absolute_difference_as_percent_of_the_mean_size": 5.7, "mean_absolute_difference_in_changes_between_members_as_percent_of_their_mean_size": 20.0}}}, {"quantity": "the change in the ballistic conductance along [001], in % of the bare film's", "methods_and_checks": ["Plane-wave DFT in VASP, for perfect, free-standing cuts through the crystal, relaxed in r²SCAN, and scaled to each other method's lattice. The cover has one atom in every 2 repeats of the bare film, or 7.1 per nm². It's perfectly ordered, so it changes the bands but scatters nothing. Its atoms lie 3.2 Å apart, in rows that are 4.5 Å apart and run at 55° to [1-1-1] and 0° to [001]. Sizes are nominal. The ballistic conductance counts the open channels at 300 K, and isn't a resistivity. It hasn't been checked against measurements."], "members": [{"member": "F", "r²SCAN": -22.0, "PBEsol": -22.0, "RPBE": -22.0}, {"member": "H", "r²SCAN": -13.0, "PBEsol": -14.0, "RPBE": -14.0}, {"member": "N", "r²SCAN": -35.0, "PBEsol": -34.0, "RPBE": -32.0}], "agreement": {"margin": 3.0, "all methods": {"on_each_member's_sign": {"agree": 3, "disagree": 0}, "on_each_pair's_order": {"agree": 3, "disagree": 0}}, "PBEsol against r²SCAN": {"on_each_member's_sign": {"agree": 3, "disagree": 0}, "on_each_pair's_order": {"agree": 3, "disagree": 0}, "mean_difference": 0.0, "mean_absolute_difference_as_percent_of_the_mean_size": 2.9, "mean_absolute_difference_in_changes_between_members_as_percent_of_their_mean_size": 9.1}, "RPBE against r²SCAN": {"on_each_member's_sign": {"agree": 3, "disagree": 0}, "on_each_pair's_order": {"agree": 3, "disagree": 0}, "mean_difference": 0.667, "mean_absolute_difference_as_percent_of_the_mean_size": 5.7, "mean_absolute_difference_in_changes_between_members_as_percent_of_their_mean_size": 18.2}}}]}